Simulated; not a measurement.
{"formula": "CuAl3Se5", "space_group": "P1", "property": "band gap", "method": {"name": "HSE06, without phonons or spin–orbit coupling, but for the values that name the coupling", "program": "dft", "known_error": "In our tests on 80 compounds of Cu or Ag, HSE06 missed the measured gap by 0.35 eV on average, and was usually too narrow."}, "structure": {"cell": {"a": 5.534, "b": 6.728, "c": 6.799, "alpha": 79.7, "beta": 65.99, "gamma": 65.78}, "sites": [["Cu", "1a", 0, 0, 0], ["Al", "1a", 0.2342, 0.2025, 0.4084], ["Al", "1a", 0.6225, 0.5901, 0.1995], ["Al", "1a", 0.7956, 0.8021, 0.6193], ["Se", "1a", 0.1613, 0.9018, 0.3084], ["Se", "1a", 0.3631, 0.1087, 0.713], ["Se", "1a", 0.5522, 0.3072, 0.0952], ["Se", "1a", 0.7592, 0.4923, 0.5127], ["Se", "1a", 0.97, 0.6861, 0.9027]], "relaxed_in": "r²SCAN", "starting_structure": "a guess, made by putting other elements into another crystal's structure, and relaxing or resizing it with learned potentials"}, "values": {"band_gap_eV": 2.81, "gap_type": "direct", "valence_top_at": "Γ", "conduction_bottom_at": "Γ", "least_direct_gap_eV": 2.81, "band_gap_with_spin_orbit_eV": 2.78}, "ground_state": {"method": "r²SCAN", "program": "dft", "energy_above_hull_meV_per_atom": 2, "band_gap_eV": 2.16, "magnetic_order": "none"}, "notes_on_the_results": {"notes": ["The gap with spin–orbit coupling is HSE06's, less the 0.03 eV that the coupling takes from the gap in r²SCAN on this structure."]}, "run_times": {"this_property": ["HSE06 single point with band energies (9 atoms, 48 k-points, bands at 5 k-points): 47 s on 16 vCPUs (AMD EPYC).", "r²SCAN+SOC single point with band energies (9 atoms, 48 k-points, with a search for the band edges over many further k-points): 43 s on 16 vCPUs (AMD EPYC).", "Together these used 24 vCPU-minutes.", "Of these, the runs added for a study of the band edges with spin–orbit coupling (methods run: r²SCAN+SOC) used 11 vCPU-minutes.", "A calculation may also rest on runs that weren't added for it."]}}